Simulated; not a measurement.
{"series": "Local modes of P on a site of Ge paired with another defect, in SiGe, ordered as zinc blende (the real alloy is random)", "what_changes": "the partner, with the pair's charge", "about": "These values are gathered from the members' own records, and the series may have further members that aren't given here. A pair of members is compared in the methods that have both. The methods disagree on it if two put it in opposite orders, each by more than any stated margin, and it's otherwise too close to tell if one is within that margin. Signs are counted likewise. A percentage is null where the mean size is within the margin. Agreement between methods doesn't show that they're right.", "quantities": [{"quantity": "the harmonic wavenumber of the highest local vibrational mode of the defect's light atoms and their neighbours, in cm⁻¹", "methods_and_checks": ["Plane-wave PAW DFT in VASP, by finite displacements, in cells of 64 to 224 sites. Each method relaxes the defect itself, on one fixed lattice. A mode counts as local only outside the host's phonon bands, so a defect with none may still vibrate faster than one whose mode lies in a gap between them. Another method's value is for the mode that is highest in r²SCAN, though it may not be that method's own highest. It's r²SCAN's value times their ratio, which may be from a smaller cell or fewer k-points. A small v is a vacancy. For modes of heavier atoms, r²SCAN passed a check against 45 measured lines in semiconductors, with none in an oxide. It found no mode for one. Its harmonic values of the rest were 2.0% off on average and 9% at worst, and its changes between defects in one host were 8% off, with the right sign in 269 of the 270 that were over 3%. HSE06 was about 2% off, and PBEsol and RPBE 3 to 4% too low."], "members": [{"member": "P_Ge–v_Si(+1)", "note": "In r²SCAN it lies 5% above the host's phonon bands. The light atom with the largest share is P (41%), which is nearest to Si at 2.30 Å and Si at 2.30 Å.", "r²SCAN": 436.0, "HSE06": 446.0, "PBEsol": 420.0, "RPBE": 427.0}, {"member": "P_Ge–v_Si(-1)", "note": "In r²SCAN it lies 5% above the host's phonon bands. The light atom with the largest share is P (38%), which is nearest to Si at 2.30 Å and Si at 2.30 Å. Its spin is undecided.", "r²SCAN": 436.0, "HSE06": 445.0, "PBEsol": 418.0, "RPBE": 428.0}, {"member": "P_Ge–P_Si(+1)", "note": "In r²SCAN it lies 5% above the host's phonon bands. The light atom with the largest share is P (40%), which is nearest to Si at 2.30 Å and Si at 2.30 Å.", "r²SCAN": 437.0, "HSE06": 446.0, "RPBE": 434.0}, {"member": "P_Ge–P_Si(0)", "note": "In r²SCAN it lies 15% above the host's phonon bands. The light atom with the largest share is P (49%), which is nearest to Si at 2.24 Å and Si at 2.24 Å.", "r²SCAN": 476.0, "HSE06": 487.0, "PBEsol": 452.0, "RPBE": 469.0}, {"member": "Ga_Si–P_Ge(0)", "note": "In r²SCAN it lies 3% above the host's phonon bands. The light atom with the largest share is P (32%), which is nearest to Si at 2.33 Å and Si at 2.33 Å.", "r²SCAN": 428.0, "HSE06": 438.0, "PBEsol": 420.0, "RPBE": 429.0}, {"member": "P_Ge–Sb_Si(0)", "note": "In r²SCAN it lies 15% above the host's phonon bands. The light atom with the largest share is P (47%), which is nearest to Si at 2.26 Å and Si at 2.26 Å.", "r²SCAN": 477.0, "RPBE": 476.0}], "agreement": {"margin": 10.0, "all methods": {"on_each_member's_sign": {"agree": 6, "disagree": 0}, "on_each_pair's_order": {"agree": 8, "disagree": 0, "too_close_to_tell": 7}}, "RPBE against r²SCAN": {"on_each_member's_sign": {"agree": 6, "disagree": 0}, "on_each_pair's_order": {"agree": 8, "disagree": 0, "too_close_to_tell": 7}, "mean_difference": -4.5, "mean_absolute_difference_as_percent_of_the_mean_size": 1.1, "mean_absolute_difference_in_changes_between_members_as_percent_of_their_mean_size": 20.5}, "HSE06 against r²SCAN": {"on_each_member's_sign": {"agree": 5, "disagree": 0}, "on_each_pair's_order": {"agree": 4, "disagree": 0, "too_close_to_tell": 6}, "mean_difference": 9.8, "mean_absolute_difference_as_percent_of_the_mean_size": 2.2, "mean_absolute_difference_in_changes_between_members_as_percent_of_their_mean_size": 5.2}, "PBEsol against r²SCAN": {"on_each_member's_sign": {"agree": 4, "disagree": 0}, "on_each_pair's_order": {"agree": 3, "disagree": 0, "too_close_to_tell": 3}, "mean_difference": -16.5, "mean_absolute_difference_as_percent_of_the_mean_size": 3.7, "mean_absolute_difference_in_changes_between_members_as_percent_of_their_mean_size": 34.7}}}]}